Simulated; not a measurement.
{"formula": "Na3EuI6", "space_group": "C2", "property": "effective masses", "method": {"name": "r²SCAN+rVV10 without spin–orbit coupling or phonons, as the bare bands' conductivity masses, averaged over each edge's carriers at 300 K", "program": "The DFT code and BoltzTraP2 26.3.1", "known_error": "Our tests don't cover masses that fail their checks, or that are from a gap under 0.1 eV."}, "notes": ["Carrier masses, by BoltzTraP2 on the DFT code's bands in r²SCAN+rVV10 without spin–orbit coupling, whose gap is 0.10 eV. They are averaged over the carriers in all of a band edge's valleys at 300 K, with one relaxation time. The figures in these notes are only a guide, and aren't given as values.", "r²SCAN+rVV10 puts europium's filled 4f states too high, so the holes here may be theirs where a real crystal's aren't.", "The remaining notes are on the crystal's structure and ground state.", "r²SCAN can make the volume of a compound of divalent Eu 5% too small.", "r²SCAN puts europium's filled 4f states too high, so the real gap may be much wider than r²SCAN's.", "r²SCAN+rVV10 can choose the wrong magnetic order, or give one to a crystal that really has none."], "caution": "Some of these results are doubtful; see the notes after them.", "values": {"electron_mass_mₑ": null, "hole_mass_mₑ": null}, "structure": {"cell": {"a": 7.886, "b": 13.632, "c": 7.529, "beta": 110.51}, "sites": [["Na", "2a", 0, 0, 0], ["Na", "2a", 0, 0.3352, 0], ["Na", "2b", 0, 0.8356, 0.5], ["Eu", "2a", 0, 0.6657, 0], ["I", "4c", 0.2472, 0.8303, 0.2494], ["I", "4c", 0.2453, 0.6675, 0.7529], ["I", "4c", 0.2483, 0.5036, 0.2516]], "relaxed_in": "r²SCAN+rVV10", "starting_structure": "a guess, made by putting other elements into another crystal's structure, and relaxing or resizing it with learned potentials"}, "ground_state": {"method": "r²SCAN+rVV10", "program": "dft", "energy_above_hull_meV_per_atom": 45, "magnetic_order": "antiferromagnetic"}, "notes_on_the_results": {"notes": ["Electrons: 7.39 mₑ at 3° from the normal to the ab plane, 10.8 at 3° from a and 12.2 along b, with a harmonic mean of 9.68. Their density-of-states mass, with all bands and valleys, is 9.95 mₑ. At the edge's own wavevector, the next band of its spin lies 4.10 eV higher. Among the states within 0.1 eV of the edge, that vertical distance falls to about 3.87 eV.", "Holes: 1.53 mₑ at 3° from a, 1.97 along b and 17.4 at 3° from the normal to the ab plane, with a harmonic mean of 2.46. Their density-of-states mass, with all bands and valleys, is 3.22 mₑ. At the edge's own wavevector, the next band of its spin lies 0.02 eV lower. Among the states within 0.1 eV of the edge, that vertical distance falls to zero.", "The magnetic cell is twice as large as the crystal's primitive cell. That folds the bands, so the next band can be the same one, brought from another wavevector.", "With a gap under 0.1 eV the masses are unsure, since a slight error in the levels could close it, or change a light mass greatly."]}, "run_times": {"this_property": ["r²SCAN+rVV10 single point with band energies, 7 runs (20 atoms, 135 k-points, spin-polarised): from 1.8 min (bands at 18 k-points) to 13 min (bands at 320 k-points) on 16 vCPUs (Intel Xeon), summing to 40 min.", "BoltzTraP2, band interpolation and Boltzmann transport (20 atoms, 24 bands, 392 irreducible k-points): 15 s on 4 vCPUs (Intel Xeon).", "Together these used 11 vCPU-hours."]}}